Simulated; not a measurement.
{"subject": "Segregation of Cu to the (10-13)[1-210] symmetric tilt boundary of Ru (hcp)", "series": ["Guests at the (10-13)[1-210] symmetric tilt boundary of Ru (hcp), in which the guest changes", "Cu at the grain boundaries of Ru (hcp), in which the boundary changes", "Cu at the (10-13)[1-210] symmetric tilt boundary of hcp metals, in which the host changes"], "method": "Plane-wave PAW r²SCAN, at a cutoff of 450 eV, with no spin–orbit coupling, zero-point energy or entropy. The periodic cell has 132 sites and one guest for every 0.67 nm² of the boundary, 8.1 Å from its images. Its size is fixed, and its second boundary, whose atoms are held, is 13.5 Å away. The learned potential PET-MAD proposed forms at the boundary from 22 starts. r²SCAN relaxed 6 of those forms, mostly the likeliest to be lowest. The perfect crystal, in a cell of 96 sites, was searched likewise. The starts had the guest both on sites and in holes, and an atom that it replaces goes to the perfect crystal. A guest beside a vacancy wasn't tried, and a large one may lie lower there. Relaxations ran to 0.015 eV/Å, looser than the program's default, on 6 k-points with a Gaussian smearing of 0.25 eV. Each energy is a single point on 30 k-points, at a smearing of 0.15 eV, with a search for lower electronic states, extrapolated to no smearing. In those the program solves a few k-points and interpolates to the rest, which isn't its default, and the search's trials take a coarser mesh. The other cells' meshes are about as dense. The other methods are such single points on r²SCAN's lowest structures, scaled to their own volume of Ru: PBEsol (360 eV, lengths × 0.9954) and RPBE (360 eV, lengths × 1.0116). Neighbours are an element's atoms up to 1.25 times as far as its nearest. A segregation energy is a form's energy less that of the guest's lowest form in the perfect crystal, so a negative one means that the boundary binds it. Whether the guest would dissolve or precipitate isn't tested.", "known_errors": "In our tests on 14 cases in metals, twice the area moved the lowest segregation energy by 0.04 eV on average (6% of the mean size, and at most 0.20 eV), and the change in the work of separation by 0.05 eV on average (5% of the mean size, and at most 0.39 eV). Harder searches on other potentials found a form over 0.05 eV lower, in the bulk or at the boundary, in none of 40 random cases, and on the faces in 1 of 40.", "lab_check": "This sort missed its lab check, of segregation energies in metals. Differences between guests' enthalpies in one metal were off by 0.43 eV, or 139% of their measured size. The median of three of our higher-energy boundaries stood for a polycrystal. Ours is the lowest site's energy at 0 K, while a measurement is made hot, and averages over many sites.", "clean_boundary": {"method": "r²SCAN", "crystal": "hcp", "disorientation_deg": 62.47, "energy_J_m2": 0.772, "excess_volume_A": 0.11, "work_of_separation_J_m2": 5.85, "roomiest_hole_radius_A": 2.06, "roomiest_hole_radius_in_the_bulk_A": 1.89, "repeat_in_coincidence_cells": 1, "found_by": "A search of 1,768 trials on interatomic potentials, ranked by the learned PET-MAD, varied the grains' slide, the boundary's number of atoms and its repeat, at the crystal's composition. r²SCAN relaxed the lowest candidates, and this is the lowest of those that ended soundly, or the simplest that ties with it."}, "in_the_perfect_crystal": [{"form": "in place of Ru", "r²SCAN": {"site_without_the_guest": {"neighbours": "12 Ru at a mean 2.67 Å", "Voronoi_volume_A3": 13.5}, "guest_to_neighbours_A": {"Ru": [2.65, 2.65, 2.65, 2.65, 2.65, 2.65, 2.71, 2.71, 2.71, 2.71, 2.71, 2.71]}, "guest_Voronoi_volume_A3": 13.6, "largest_move_of_the_host_A": 0.02, "guest_Bader_charge_e": 0.07}}], "at_the_boundary": [{"form": "in place of Ru, 1.3 Å from the plane", "such_places_per_nm2": 9.0, "r²SCAN": {"site_without_the_guest": {"neighbours": "11 Ru at a mean 2.65 Å", "Voronoi_volume_A3": 13.8}, "guest_to_neighbours_A": {"Ru": [2.5, 2.58, 2.63, 2.63, 2.64, 2.64, 2.72, 2.72, 2.74, 2.74, 2.75]}, "guest_Voronoi_volume_A3": 14.0, "largest_move_of_the_host_A": 0.04, "guest_Bader_charge_e": 0.05}}, {"form": "in place of Ru, on the plane (the tightest site)", "such_places_per_nm2": 4.5, "r²SCAN": {"site_without_the_guest": {"neighbours": "12 Ru at a mean 2.67 Å", "Voronoi_volume_A3": 13.4}, "guest_to_neighbours_A": {"Ru": [2.6, 2.6, 2.66, 2.66, 2.66, 2.66, 2.68, 2.68, 2.68, 2.68, 2.76, 2.76]}, "guest_Voronoi_volume_A3": 13.5, "largest_move_of_the_host_A": 0.06, "guest_Bader_charge_e": 0.04}}, {"form": "in place of Ru, on the plane (the roomiest site)", "such_places_per_nm2": 4.5, "r²SCAN": {"site_without_the_guest": {"neighbours": "12 Ru at a mean 2.73 Å", "Voronoi_volume_A3": 14.6}, "guest_to_neighbours_A": {"Ru": [2.74, 2.74, 2.74, 2.74, 2.74, 2.74, 2.74, 2.74, 2.74, 2.75, 2.75, 2.75]}, "guest_Voronoi_volume_A3": 14.8, "largest_move_of_the_host_A": 0.04, "guest_Bader_charge_e": 0.08}}, {"form": "in place of Ru, 2.3 Å from the plane", "such_places_per_nm2": 9.0, "r²SCAN": {"site_without_the_guest": {"neighbours": "12 Ru at a mean 2.69 Å", "Voronoi_volume_A3": 13.7}, "guest_to_neighbours_A": {"Ru": [2.61, 2.66, 2.66, 2.7, 2.7, 2.7, 2.71, 2.71, 2.72, 2.72, 2.76, 2.76]}, "guest_Voronoi_volume_A3": 13.9, "largest_move_of_the_host_A": 0.04, "guest_Bader_charge_e": 0.05}}, {"form": "in place of Ru, 1.3 Å from the plane", "such_places_per_nm2": 9.0, "r²SCAN": {"site_without_the_guest": {"neighbours": "12 Ru at a mean 2.69 Å", "Voronoi_volume_A3": 13.7}, "guest_to_neighbours_A": {"Ru": [2.64, 2.66, 2.66, 2.67, 2.67, 2.67, 2.73, 2.73, 2.73, 2.74, 2.76, 2.76]}, "guest_Voronoi_volume_A3": 13.9, "largest_move_of_the_host_A": 0.05, "guest_Bader_charge_e": 0.07}}, {"form": "in place of Ru, 3.6 Å from the plane", "such_places_per_nm2": 9.0, "r²SCAN": {"site_without_the_guest": {"neighbours": "12 Ru at a mean 2.68 Å", "Voronoi_volume_A3": 13.6}, "guest_to_neighbours_A": {"Ru": [2.63, 2.64, 2.65, 2.66, 2.66, 2.66, 2.72, 2.72, 2.72, 2.72, 2.74, 2.74]}, "guest_Voronoi_volume_A3": 13.8, "largest_move_of_the_host_A": 0.03, "guest_Bader_charge_e": 0.06}}], "cohesion": {"method": "The cell is parted at the weakest cut that was found for the clean boundary (others may be as weak) by 13 Å of vacuum, with a dipole correction, and relaxed. The change in the work of separation is the guest's energy on the faces less that in its lowest form at the boundary (Rice and Wang's measure), so a positive one strengthens it and a negative one embrittles it. This is ideal brittle parting, with no plasticity, and it matters only as far as the guest gathers there. r²SCAN relaxed 3 of the potential's forms on the faces.", "lab_check": "This sort passed its lab check, of the sign of a guest's effect on cohesion in metals. Most of those measurements are loose, and the size of the change is unchecked.", "doubts": ["Some of these results are doubtful; see the notes after them."], "with_the_guest_in_its_lowest_form_on_or_just_under_either_face": {"form": "in place of Ru, 0.2 Å beneath the outermost plane of a face", "r²SCAN": {"site_without_the_guest": {"neighbours": "7 Ru at a mean 2.61 Å"}, "guest_to_neighbours_A": {"Ru": [2.56, 2.57, 2.61, 2.61, 2.69, 2.72, 2.73]}, "largest_move_of_the_host_A": 0.05, "guest_Bader_charge_e": 0.02, "change_in_work_function_eV": 0.02, "segregation_energy_eV": -1.32}, "change_in_work_of_separation_eV_per_guest": {"r²SCAN": -0.72, "PBEsol": -0.79, "RPBE": -0.76}, "at_this_coverage": {"r²SCAN": {"J_m2": -0.17, "percent_of_the_clean_work": -3.0}}, "agreement": "The methods agree on the sign. In r²SCAN, PBEsol and RPBE it lowers the work of separation of the boundary. They span 0.07 eV, or 9% of the largest."}, "with_the_guest_left_where_that_cut_finds_it": {"form": "in place of Ru, in the outermost plane of a face", "r²SCAN": {"site_without_the_guest": {"neighbours": "7 Ru at a mean 2.60 Å"}, "guest_to_neighbours_A": {"Ru": [2.55, 2.62, 2.63, 2.64, 2.64, 2.74, 2.74]}, "largest_move_of_the_host_A": 0.06, "guest_Bader_charge_e": 0.01, "change_in_work_function_eV": 0.02, "segregation_energy_eV": -1.18}, "change_in_work_of_separation_eV_per_guest": {"r²SCAN": -0.58, "PBEsol": -0.67, "RPBE": -0.64}, "at_this_coverage": {"r²SCAN": {"J_m2": -0.14, "percent_of_the_clean_work": -2.4}}, "agreement": "The methods agree on the sign. In r²SCAN, PBEsol and RPBE it lowers the work of this parting, which isn't the easiest. They span 0.09 eV, or 13% of the largest."}, "notes_on_the_results": {"doubts": ["In r²SCAN, on the faces, the cell without the guest is magnetic, which may be an artefact."]}}, "structure": {"about": "The lowest form at the boundary, relaxed in r²SCAN, in Å, from the guest outwards. The boundary is normal to z.", "cell": [[8.112, 0.0, 0.0], [4.056, 8.217, 0.0], [0.0, 0.0, 26.949]], "atoms": "Cu 0.00 0.00 0.00; Ru 0.00 0.03 2.50; Ru 0.00 -0.20 -2.57; Ru 1.36 -1.98 -1.08; Ru -1.36 -1.98 -1.08; Ru 1.35 1.80 -1.38; Ru -1.35 1.80 -1.38; Ru 1.35 2.00 1.25; Ru -1.36 2.00 1.25; Ru -2.74 0.03 0.00; Ru 2.74 0.03 0.00; Ru 0.00 -2.44 1.28; Ru 2.70 0.03 2.50; Ru -2.71 0.03 2.50; Ru 2.69 -0.23 -2.58; Ru -2.70 -0.22 -2.58; Ru 0.00 3.83 -0.07; Ru 2.70 -2.44 1.25; Ru -2.71 -2.44 1.25; Ru 0.00 2.23 -3.56; Ru 1.35 -1.98 3.57; Ru -1.35 -1.98 3.57; Ru 1.35 1.78 3.86; Ru -1.36 1.78 3.86; Ru 1.35 -2.22 -3.75; Ru -1.35 -2.22 -3.75; Ru 0.00 -3.99 -2.32; Ru 0.00 3.83 2.58; Ru -4.06 -1.98 -1.07; Ru 4.05 1.80 -1.37; Ru 4.06 2.01 1.25; Ru 2.70 3.84 -0.08; Ru 1.35 0.22 -4.78; Ru -1.35 0.22 -4.78; Ru 2.70 2.23 -3.57; Ru -2.70 2.23 -3.57; Ru 0.00 -0.24 5.06; Ru -2.69 -3.97 -2.32; Ru 2.70 3.83 2.57; Ru -4.06 -1.98 3.57; Ru 2.71 -0.24 5.09; Ru -2.71 -0.24 5.09; Ru 4.05 1.78 3.87; Ru -4.06 -2.23 -3.74; Ru 0.00 -1.78 -5.99; Ru 0.00 -4.00 4.82; Ru 4.05 0.22 -4.77; Ru 0.00 2.22 6.06; Ru 0.00 2.00 -6.18; Ru 1.35 4.01 -4.97; Ru -1.36 4.01 -4.97; Ru 5.40 3.84 -0.08; Ru 1.35 -2.23 6.24; Ru -1.35 -2.23 6.25; Ru 2.70 -1.78 -5.99; Ru -2.70 -1.78 -5.99; Ru -2.71 -4.00 4.82; Ru 2.70 2.22 6.06; Ru -2.70 2.22 6.06; Ru 2.70 2.00 -6.18; Ru -2.71 2.00 -6.18; Ru -5.42 -3.97 -2.32; Ru 5.41 3.83 2.57; Ru 1.35 0.21 7.27; Ru -1.35 0.21 7.27; Ru 1.35 -0.01 -7.40; Ru -1.36 -0.01 -7.40; Ru 4.05 4.00 -4.98; Ru -4.06 -2.23 6.25; Ru 1.35 -3.77 -7.22; Ru -1.35 -3.77 -7.22; Ru -5.41 -4.00 4.82; Ru 4.06 0.21 7.28; Ru 4.05 -0.01 -7.40; Ru 1.35 3.99 7.48; Ru -1.35 3.99 7.48; Ru 0.00 -1.78 8.49; Ru 1.35 2.45 -8.38; Ru -1.35 2.45 -8.38; Ru 0.00 -2.01 -8.65; Ru 0.00 2.00 8.69; Ru 2.70 -1.78 8.49; Ru -2.71 -1.78 8.50; Ru -4.06 -3.78 -7.21; Ru 2.70 -2.01 -8.65; Ru -2.71 -2.01 -8.65; Ru 2.70 2.00 8.69; Ru -2.71 2.00 8.69; Ru 4.05 3.99 7.48; Ru 0.00 0.43 -9.60; Ru 4.05 2.45 -8.38; Ru 2.70 0.43 -9.60; Ru -2.71 0.43 -9.60; Ru 1.35 -0.01 9.90; Ru -1.35 -0.01 9.90; Ru 1.35 -3.78 9.72; Ru -1.35 -3.78 9.72; Ru -4.06 -0.01 9.90; Ru 1.35 -4.03 -9.90; Ru -1.36 -4.03 -9.90; Ru 1.35 -1.63 -10.89; Ru -1.35 -1.63 -10.89; Ru -4.06 -3.77 9.72; Ru 1.35 2.45 10.88; Ru -1.35 2.45 10.88; Ru 1.35 2.17 -10.97; Ru -1.35 2.17 -10.97; Ru 0.00 -2.01 11.15; Ru -4.06 -4.03 -9.90; Ru 2.70 -2.02 11.15; Ru -2.71 -2.02 11.15; Ru -4.06 -1.63 -10.89; Ru 4.05 2.45 10.88; Ru 4.05 2.17 -10.97; Ru 0.00 0.43 12.10; Ru 0.00 0.20 -12.22; Ru 2.70 0.43 12.11; Ru -2.71 0.43 12.11; Ru 2.70 0.20 -12.22; Ru -2.71 0.20 -12.22; Ru 0.00 -3.56 -12.22; Ru -2.71 -3.56 -12.22; Ru 1.35 -4.03 12.40; Ru -1.36 -4.03 12.40; Ru 1.35 -1.63 13.39; Ru -1.35 -1.63 13.39; Ru -4.06 -4.03 12.40; Ru 1.35 2.17 13.47; Ru -1.35 2.17 13.47; Ru -5.41 -3.56 -12.22; Ru -4.06 -1.63 13.39; Ru 4.05 2.17 13.47"}, "run_times": ["relaxations with the learned potential PET-MAD, which propose the guest's sites, 3 runs (96 to 132 atoms): 156 to 236 s each on 16 vCPUs (AMD EPYC).", "r²SCAN relaxation, 12 runs (96 to 132 atoms): 79 to 633 s each on 8 vCPUs (AMD EPYC, Intel Xeon).", "r²SCAN single point, with a search for lower electronic states, in the DFT code, 2 runs (96 atoms): 659 to 863 s each on 8 vCPUs (AMD EPYC).", "PBEsol stresses of the perfect crystal, for its lattice, in the DFT code (2 atoms): 13 s on 16 vCPUs (AMD EPYC).", "PBEsol single point, with a search for lower electronic states, in the DFT code, 2 runs (96 atoms): 295 to 417 s each on 8 vCPUs (AMD EPYC).", "RPBE stresses of the perfect crystal, for its lattice, in the DFT code (2 atoms): 13 s on 16 vCPUs (AMD EPYC).", "RPBE single point, with a search for lower electronic states, in the DFT code, 2 runs (96 atoms): 255 to 420 s each on 8 vCPUs (AMD EPYC).", "r²SCAN single point, with a search for lower electronic states, in the DFT code, 7 runs (132 atoms): 941 to 1,187 s each on 16 vCPUs (AMD EPYC).", "PBEsol single point, with a search for lower electronic states, in the DFT code, 5 runs (132 atoms): 26 to 41 s each on one H200.", "RPBE single point, with a search for lower electronic states, in the DFT code, 5 runs (132 atoms): 26 to 38 s each on one H200.", "r²SCAN relaxation, 3 runs (132 to 133 atoms): 17 to 19 s each on one H200.", "r²SCAN relaxation (132 atoms): 300 s on 16 vCPUs (AMD EPYC).", "r²SCAN single point, with a search for lower electronic states, in the DFT code, 4 runs (132 to 133 atoms): 145 to 282 s each on one H200."]}